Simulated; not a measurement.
{"property": "ideal shear strength", "host": "Ru", "host_structure": "fcc", "load": "shear on (0 0 1) along [1 0 0]", "series": ["Ideal strengths of fcc Ru", "The ideal strength of fcc crystals in shear on (0 0 1) along [1 0 0]"], "definition": "The crystal's (0 0 1) planes, whose normal is z, are sheared evenly towards [1 0 0], which is x, with its atoms and the other five stresses relaxed. The ideal strength is the first peak of the true stress against the engineering strain, along a path that keeps the cell's periodicity and the symmetry that the load leaves. It is an upper bound for a crystal with no defects, and real ones usually fail far below it.", "method": "r²SCAN, PBEsol and RPBE each relaxed the crystal and followed its own path, in VASP 6.6.1 (a patched build), in a cell of 1 atom with 19,683 k-points and Methfessel–Paxton smearing of 0.16 eV. All values are from plane waves to 600 eV and the PAW dataset Ru_sv_GW. Stresses were corrected for the basis's Pulay stress. An optimiser of ours relaxed whatever the load's symmetry leaves free, until what was left should change the stress by about 1% or 0.02 GPa, though a point, even the peak, can be some 6% high where the crystal is about to give way. The highest point was then nudged, within that symmetry, and relaxed again more tightly. A fall of under 2% or 0.12 GPa isn't counted as a peak. The peak is the highest calculated point, so its strain can be off by half a step, and its stress can be about 2% low. The runs had no spin, and at the highest stress a start from parallel moments found no lower state. r²SCAN's path was tested near its highest stress, and further back if it was unstable there. The test took the phonons by finite displacements (Phonopy), at the 32 wavevectors of a supercell of 32 atoms with 240 k-points, and long waves in every direction from the elastic constants under that stress. It misses instabilities at other wavevectors, and any that has healed by that strain. Wavevectors are in the conventional cell's reciprocal vectors. There is no spin–orbit coupling, zero-point motion or temperature.", "known_errors": "On the cases calculated so far, the main method missed its check against published measurements, most of them taken from abstracts or at second hand: a crystal's lowest limit in shear differed from the stress at an indenter's first pop-in by 38% (1.9 GPa) at the median of 22 crystals, and was the higher in 12, and the order was right in 83% of the pairs whose measurements differ by over 30%. In a sample of cases, a finer k-mesh with less smearing moved most peaks by under 1%, but several metals' by up to 7%. Where a curve pauses, the mesh can also decide whether that pause counts as the first peak, and so change the value severalfold. Single points in a second code, our DFT code, on the same structures gave most peak stresses within 2%, and all over 1 GPa within 6%. A metal's first slope is less certain than its peak. ", "peak_stress_GPa": {"r2SCAN": 38.3, "PBEsol": 39.4, "RPBE": 33.8}, "agreement": "The methods span 5.6 GPa, or 15% of their mean size.", "strain_at_the_peak_percent": {"r2SCAN": 21.9, "PBEsol": 21.9, "RPBE": 21.0}, "how_the_path_ends": {"r2SCAN, PBEsol and RPBE": "The stress passes through a smooth peak."}, "earlier_instability": "In r²SCAN the path becomes unstable at about 5.7% strain and 14.5 GPa, which is 38% of its highest stress, by a soft phonon at q = (1, 0, 0). Beyond that the crystal would leave this path. It may fail there, or turn into a less symmetric form that carries more, which wasn't followed.", "peak_stress_over_modulus_under_this_load_r2SCAN": 0.15, "unstrained_crystal": {"space_group": "Fm-3m (225)", "conventional_cell_to_which_the_indices_refer": {"r2SCAN": {"a_ang": 3.785}, "PBEsol": {"a_ang": 3.769}, "RPBE": {"a_ang": 3.829}}, "modulus_under_this_load_from_the_elastic_constants_r2SCAN_GPa": 256, "the_same_from_a_parabola_through_the_path's_first_three_points_r2SCAN_GPa": 255, "structure_r2SCAN": {"cell_ang": [[0.0, 1.892, 1.892], [1.892, 0.0, 1.892], [1.892, 1.892, 0.0]], "atoms_ang": ["Ru 0.000 0.000 0.000"]}}, "path_r2SCAN": {"columns": ["strain_percent", "stress_GPa", "energy_meV_per_atom", "volume_change_percent", "strain_along_z_percent", "the_Ru–Ru_bond_that_stretches_most_ang"], "rows": ["0.0 | 0.0 | 0.0 | 0.0 | 0.0 | 2.676", "1.4 | 3.58 | 2.1 | 0.0 | 0.0 | 2.695", "3.5 | 8.97 | 13.3 | 0.1 | 0.2 | 2.726", "7.0 | 17.7 | 52.8 | 0.5 | 0.8 | 2.782", "10.5 | 25.3 | 116.5 | 1.0 | 1.8 | 2.844", "14.0 | 31.4 | 199.6 | 1.7 | 3.0 | 2.909", "17.5 | 35.9 | 297.5 | 2.7 | 4.4 | 2.977", "21.0 | 38.2 | 404.3 | 3.6 | 6.1 | 3.051", "21.9 | 38.3 | 432.0 | 3.9 | 6.6 | 3.071", "22.8 | 38.3 | 458.7 | 4.1 | 7.1 | 3.09", "23.6 | 37.5 | 485.2 | 4.3 | 7.7 | 3.112", "24.5 | 36.3 | 510.2 | 4.6 | 8.4 | 3.135"]}, "tests_of_stability_r2SCAN": {"columns": ["strain_percent", "lowest_phonon", "stiffness_of_the_softest_long_wave_GPa"], "rows": ["3.5 | 2.60 THz at q = (1, 0, 0) | 116.0", "7.0 | 2.03i THz at q = (0, 0, 1) | 101.8", "14.0 | 4.44i THz at q = (0, 0, 1) | 86.1", "21.0 | 5.48i THz at q = (0, 0, 1) | 19.4"]}, "path_PBEsol_strain_percent_and_stress_GPa": "0.0 0.0; 1.4 3.69; 3.5 9.24; 7.0 18.2; 10.5 25.9; 14.0 32.2; 17.5 36.9; 21.0 39.3; 21.9 39.4; 22.8 39.3; 23.6 38.5; 24.5 37.2", "path_RPBE_strain_percent_and_stress_GPa": "0.0 0.0; 1.4 3.21; 3.5 8.04; 7.0 15.8; 10.5 22.6; 14.0 27.9; 17.5 31.9; 21.0 33.8; 22.8 33.6; 24.5 31.5", "at_the_highest_stress_r2SCAN": {"space_group": "C2/m (12)", "stresses_xx_yy_zz_yz_xz_xy_GPa_tension_positive": [-0.02, -0.01, 0.02, 0.0, 38.3, 0.0], "bonds_in_the_cell_with_their_lengths_unstrained_and_here_ang": ["1 Ru–Ru: 2.68 to 3.07", "2 Ru–Ru: 2.68 to 2.76", "2 Ru–Ru: 2.68 to 2.64", "1 Ru–Ru: 2.68 to 2.51"], "structure": {"cell_ang": [[0.414, 1.835, 2.018], [2.316, 0.0, 2.018], [1.901, 1.835, 0.0]], "atoms_ang": ["Ru 0.000 0.000 0.000"]}}, "run_times": ["r²SCAN relaxation of the crystal, in VASP (1 atoms): 188 s on 16 vCPUs (AMD EPYC).", "r²SCAN relaxations along the path, in VASP, 3 runs (1 atoms): 911 to 1,399 s each on 16 vCPUs (AMD EPYC, Intel Xeon).", "r²SCAN single point at the peak, and a trial of moments, in VASP (1 atoms): 1,053 s on 16 vCPUs (Intel Xeon).", "r²SCAN phonons and stiffness of the unstrained crystal, in VASP (32 atoms): 2,394 s on 32 vCPUs (AMD EPYC).", "r²SCAN phonons and stiffness of the strained crystal, in VASP, 4 runs (32 atoms): 5,310 to 14,907 s each on 32 vCPUs (AMD EPYC, Intel Xeon).", "PBEsol relaxation of the crystal, in VASP (1 atoms): 27 s on 16 vCPUs (AMD EPYC).", "PBEsol relaxations along the path, in VASP (1 atoms): 1,286 s on 16 vCPUs (AMD EPYC).", "RPBE relaxation of the crystal, in VASP (1 atoms): 34 s on 16 vCPUs (AMD EPYC).", "RPBE relaxations along the path, in VASP (1 atoms): 1,194 s on 16 vCPUs (AMD EPYC)."]}